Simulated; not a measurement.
{"material": "Cmcm Ta₃N₅(110) on P6₃mc AlN(11-20)", "family": "junctions of semiconductors and insulators", "design": {"substrate": "AlN", "film": "Ta3N5", "fit": 1}, "method": "One abrupt interface between two stoichiometric slabs in vacuum, at 0 K, with the film strained to the substrate. Each crystal was relaxed beforehand in r²SCAN+rVV10 in VASP. The learned potential PET-MAD ranked its faces and endings, and with D3 chose the arrangement, and but for a ferromagnet set the film's thinning and inner displacements and each slab's far face, which DFT holds as they are. r²SCAN+rVV10 in our DFT code (PAW, 480 eV, dipole correction) relaxed up to 6 Å on each side of the interface, and the same atoms of each slab alone, for up to three pairs of endings. The values are those of the pair with the highest work of separation less what its two cuts cost in the potential. Band edges are those of the unstrained bulk crystals in HSE06, plus any spin–orbit shift from r²SCAN in VASP, lined up by the atoms' potentials in each slab's middle, and followed to the interface along any field there.", "check_against_measurements": {"summary": "The valence offsets were compared with published measurements on 103 pairs, whatever face was measured, and the conduction offsets on 40, many of them derived from measured gaps. They were 0.91 and 0.93 eV off (root mean square). Half of the valence offsets were within 0.38 eV, but 19 missed by over 1 eV, and the worst by 3.9 eV. Sorted afterwards, those with a face that is said to be made neutral by a partly filled plane, or with a warning of a field, did no better than predicting no change, and those with a gap of over 6 eV were about 1.2 eV off. The work and the dipole are unchecked. About a fifth of the library was added after this comparison: most of its magnets, ordered alloys and semimetals, every crystal of over 24 atoms, and those with Pr, Nd or a noble gas.", "properties": {"valence offset": {"bar": "missed, with a mean error in a change of 0.92 eV, against a bar of 0.35 and 1.76 for predicting no change", "least_change_taken_as_resolved": "0.95 eV"}, "conduction offset": {"bar": "missed, with a mean error in a change of 0.70 eV, against a bar of 0.35 and 1.42 for predicting no change", "least_change_taken_as_resolved": "0.95 eV"}}}, "known_limit": "Our DFT code often warns that a k-mesh, which is shifted off Γ, lacks the crystal's symmetry. For 107 bulk crystals with that warning, the HSE06 gaps were within 0.1 eV of VASP's. Its effect on the slabs is untested.", "warnings": ["Nothing tests whether the two crystals would react, or whether this interface could be grown. Other faces, endings or oxygen contents can give very different values."], "substrate": {"formula": "AlN", "space_group": "P6_3mc", "lattice_lengths_A": [3.102, 3.102, 4.972], "face": "(11-20)", "cells_in_the_ending": 1, "outer_planes_before_relaxing": "Al₂N₂, Al₂N₂ at 1.6 Å", "hse06_gap_eV": 5.64, "spin_orbit_coupling_included": false, "bare_ionisation_energy_eV": 6.84, "bare_electron_affinity_eV": 1.2}, "film": {"formula": "Ta3N5", "space_group": "Cmcm", "lattice_lengths_A": [3.874, 10.24, 10.272], "face": "(110)", "cells_in_the_ending": 1, "outer_planes_before_relaxing": "N₃, Ta₃ at 0.6 Å, N₂ at 0.9 Å, N₂ at 1.3 Å", "hse06_gap_eV": 2.24, "spin_orbit_coupling_included": true, "bare_ionisation_energy_eV": 6.19, "bare_electron_affinity_eV": 3.95}, "fit": "1 cell of Ta₃N₅(110) on 2 of AlN(11-20), with [1-10] along [1-100], in 53.4 Å² and 208 atoms; the film is strained by −1.9% and −3.2% in the plane and +2.5% along its normal", "values": {"valence_offset_eV": 0.47, "conduction_offset_eV": -2.94, "work_of_separation_J_per_m2": 2.04, "shortest_distance_across_A": 1.86, "interface_dipole_eV": -0.18, "alignment": "straddling (type I), with the lower conduction edge in Ta₃N₅ and the higher valence edge in Ta₃N₅"}, "standard_errors": {}, "definitions": {"valence_offset_eV": "The film's valence edge less the substrate's.", "conduction_offset_eV": "The film's conduction edge less the substrate's.", "work_of_separation_J_per_m2": "The energy to part the interface into two relaxed slabs, with the film still strained.", "shortest_distance_across_A": "The shortest distance between an atom of the substrate and one of the film.", "interface_dipole_eV": "How far joining raises the film's levels against the substrate's, from where a common vacuum level puts them."}, "search": ["the learned potential PET-MAD, with D3's dispersion, relaxed 32 placings, and has a work of separation of 2.07 J/m² for this one", "AlN ends, before relaxing and in one cell of its face, in Al₂N₂, Al₂N₂ at 1.6 Å", "Ta₃N₅ ends, before relaxing and in one cell of its face, in N₃, Ta₃ at 0.6 Å, N₂ at 0.9 Å, N₂ at 1.3 Å"], "other_endings": [], "bonding": "shortest distance across 1.86 Å (N–Al, the film's atom first); contacts within 1.17 times their covalent radii and 0.7 Å of both atoms' shortest: N–Al 7.5 per nm² at 1.86–2.02 Å, Ta–N 5.6 per nm² at 2.16–2.27 Å", "structure": {"cell_A": [[0.0, 5.372, 0.0], [-9.944, 0.0, 0.0], [0.0, 0.0, 56.0]], "symbols": "Al Al N N Al Al N N Al Al N N Al Al N N Al Al N N Al Al N N Al Al N N Al Al N N Al Al N N Al Al N N Al Al N N Al Al N N Al Al N N Al Al N N Al Al N N Al Al N N Al Al N N Al Al N N Al Al N N Al Al N N Al Al N N Al Al N N Al Al N N Al Al N N N N N Ta Ta Ta N N N N Ta Ta Ta N N N N N N Ta Ta Ta N N N N Ta Ta Ta N N N N N N Ta Ta Ta N N N N Ta Ta Ta N N N N N N Ta Ta Ta N N N N Ta Ta Ta N N N N N N Ta Ta Ta N N N N Ta Ta Ta N N N N N N Ta Ta Ta N N N N Ta Ta Ta N N N N N N Ta Ta Ta N N N N Ta Ta Ta N N N", "substrate_atoms": 96, "positions_from_the_learned_potential_A": [[-0.1, 0.73, 6.68], [-2.59, 4.64, 6.67], [-1.86, 0.9, 6.51], [-4.35, 4.48, 6.51], [-9.94, 3.57, 7.99], [-2.48, 1.8, 7.99], [-1.89, 3.58, 8.02], [-4.38, 1.79, 8.03], [-0.01, 0.89, 9.6], [-2.49, 4.48, 9.6], [-1.91, 0.91, 9.58], [-4.39, 4.47, 9.58], [-0.01, 3.58, 11.14], [-2.49, 1.79, 11.14], [-1.9, 3.58, 11.13], [-4.39, 1.79, 11.13], [-0.01, 0.9, 12.68], [-2.49, 4.48, 12.68], [-1.91, 0.9, 12.68], [-4.39, 4.48, 12.68], [-0.01, 3.58, 14.23], [-2.49, 1.79, 14.23], [-1.91, 3.58, 14.23], [-4.39, 1.79, 14.23], [-0.01, 0.9, 15.78], [-2.49, 4.48, 15.78], [-1.91, 0.9, 15.78], [-4.39, 4.48, 15.78], [-0.01, 3.58, 17.33], [-2.49, 1.79, 17.33], [-1.91, 3.58, 17.33], [-4.39, 1.79, 17.33], [-0.01, 0.89, 18.89], [-2.49, 4.48, 18.87], [-1.9, 0.9, 18.87], [-4.39, 4.49, 18.85], [-9.93, 3.55, 20.48], [-2.5, 1.8, 20.41], [-1.87, 3.58, 20.41], [-4.39, 1.82, 20.38], [-9.94, 0.83, 22.01], [-2.51, 4.51, 21.9], [-1.87, 0.9, 21.94], [-4.37, 4.56, 21.85], [-0.23, 3.32, 23.59], [-2.55, 1.79, 23.46], [-2.07, 3.61, 23.47], [-4.34, 1.87, 23.4], [-5.07, 0.73, 6.68], [-7.56, 4.64, 6.67], [-6.84, 0.9, 6.51], [-9.32, 4.48, 6.51], [-4.97, 3.57, 7.99], [-7.46, 1.8, 7.99], [-6.87, 3.58, 8.02], [-9.35, 1.79, 8.03], [-4.98, 0.89, 9.6], [-7.47, 4.48, 9.6], [-6.88, 0.91, 9.58], [-9.37, 4.47, 9.58], [-4.98, 3.58, 11.14], [-7.47, 1.79, 11.14], [-6.88, 3.58, 11.13], [-9.36, 1.79, 11.13], [-4.98, 0.9, 12.68], [-7.47, 4.48, 12.68], [-6.88, 0.9, 12.68], [-9.36, 4.48, 12.68], [-4.98, 3.58, 14.23], [-7.47, 1.79, 14.23], [-6.88, 3.58, 14.23], [-9.36, 1.79, 14.23], [-4.98, 0.9, 15.78], [-7.47, 4.48, 15.78], [-6.88, 0.9, 15.78], [-9.36, 4.48, 15.78], [-4.98, 3.58, 17.33], [-7.47, 1.79, 17.33], [-6.88, 3.58, 17.33], [-9.36, 1.79, 17.33], [-4.98, 0.9, 18.87], [-7.47, 4.48, 18.89], [-6.88, 0.9, 18.88], [-9.36, 4.46, 18.92], [-4.99, 3.6, 20.39], [-7.46, 1.79, 20.43], [-6.9, 3.6, 20.46], [-9.35, 1.75, 20.46], [-4.97, 0.95, 21.98], [-7.43, 4.5, 22.06], [-6.87, 0.92, 21.98], [-9.37, 4.39, 22.17], [-4.8, 3.6, 23.37], [-7.41, 1.92, 23.47], [-6.69, 3.67, 23.57], [-9.29, 1.7, 23.53], [-2.64, 3.32, 49.49], [-6.17, 3.26, 49.46], [-9.37, 3.99, 49.18], [-4.4, 4.15, 48.95], [-7.52, 4.65, 48.74], [-1.3, 4.67, 48.73], [-3.17, 0.29, 48.41], [-5.68, 0.37, 48.88], [-0.73, 1.23, 48.37], [-8.06, 1.11, 48.07], [-6.24, 1.91, 47.97], [-2.52, 1.95, 47.9], [-9.36, 2.51, 47.64], [-4.4, 3.02, 47.41], [-1.18, 3.72, 47.12], [-7.59, 3.7, 47.13], [-2.61, 1.77, 45.8], [-6.13, 1.75, 45.8], [-9.36, 2.41, 45.55], [-4.39, 2.8, 45.37], [-7.47, 3.42, 45.13], [-1.28, 3.43, 45.12], [-3.09, 4.25, 44.74], [-5.66, 4.24, 44.77], [-0.69, 5.14, 44.47], [-8.06, 5.12, 44.42], [-6.25, 0.57, 44.11], [-2.51, 0.58, 44.12], [-9.35, 1.2, 43.88], [-4.38, 1.59, 43.74], [-1.17, 2.27, 43.48], [-7.59, 2.27, 43.49], [-2.61, 0.41, 42.08], [-6.14, 0.4, 42.08], [-9.35, 1.08, 41.82], [-4.37, 1.48, 41.68], [-7.48, 2.1, 41.45], [-1.27, 2.09, 41.44], [-3.09, 2.91, 41.09], [-5.67, 2.92, 41.13], [-0.69, 3.79, 40.75], [-8.06, 3.77, 40.71], [-6.25, 4.6, 40.4], [-2.51, 4.6, 40.4], [-9.35, 5.22, 40.17], [-4.38, 0.25, 40.03], [-1.17, 0.92, 39.77], [-7.59, 0.92, 39.77], [-2.61, 4.44, 38.37], [-6.14, 4.43, 38.36], [-9.35, 5.1, 38.11], [-4.37, 0.13, 37.97], [-7.48, 0.75, 37.73], [-1.27, 0.75, 37.73], [-3.09, 1.56, 37.38], [-5.67, 1.58, 37.42], [-0.69, 2.45, 37.04], [-8.06, 2.43, 37.0], [-6.25, 3.25, 36.69], [-2.51, 3.26, 36.69], [-9.35, 3.88, 36.45], [-4.38, 4.28, 36.31], [-1.17, 4.95, 36.05], [-7.59, 4.95, 36.06], [-2.61, 3.09, 34.65], [-6.14, 3.08, 34.65], [-9.35, 3.76, 34.39], [-4.37, 4.16, 34.25], [-7.48, 4.78, 34.02], [-1.27, 4.78, 34.02], [-3.09, 0.22, 33.67], [-5.67, 0.23, 33.71], [-0.69, 1.1, 33.33], [-8.06, 1.08, 33.28], [-6.25, 1.91, 32.97], [-2.51, 1.91, 32.98], [-9.35, 2.53, 32.74], [-4.38, 2.93, 32.6], [-1.17, 3.6, 32.34], [-7.59, 3.6, 32.35], [-2.61, 1.75, 30.94], [-6.14, 1.74, 30.94], [-9.35, 2.41, 30.68], [-4.37, 2.81, 30.54], [-7.48, 3.44, 30.31], [-1.27, 3.43, 30.3], [-3.08, 4.25, 29.93], [-5.67, 4.27, 30.05], [-0.68, 5.14, 29.63], [-8.06, 5.09, 29.51], [-6.25, 0.54, 29.22], [-2.48, 0.55, 29.21], [-9.36, 1.2, 29.05], [-4.36, 1.65, 28.88], [-1.14, 2.28, 28.62], [-7.58, 2.23, 28.67], [-2.66, 0.39, 27.2], [-5.99, 0.32, 27.26], [-9.39, 1.1, 26.94], [-4.38, 1.53, 26.96], [-7.47, 2.27, 26.65], [-1.31, 2.22, 26.55], [-3.04, 3.01, 26.46], [-5.69, 2.93, 26.4], [-0.56, 3.79, 25.54], [-8.14, 3.92, 26.03], [-6.29, 4.64, 25.48], [-2.56, 4.63, 25.4], [-9.34, 0.2, 25.28], [-4.4, 4.84, 24.85], [-1.45, 0.96, 24.92], [-7.4, 0.94, 25.06]], "relaxed_positions_A": [[-0.1, 0.73, 6.68], [-2.59, 4.64, 6.67], [-1.86, 0.9, 6.51], [-4.35, 4.48, 6.51], [-9.94, 3.57, 7.99], [-2.48, 1.8, 7.99], [-1.89, 3.58, 8.02], [-4.38, 1.79, 8.03], [-0.01, 0.89, 9.6], [-2.49, 4.48, 9.6], [-1.91, 0.91, 9.58], [-4.39, 4.47, 9.58], [-0.01, 3.58, 11.14], [-2.49, 1.79, 11.14], [-1.9, 3.58, 11.13], [-4.39, 1.79, 11.13], [-0.01, 0.9, 12.68], [-2.49, 4.48, 12.68], [-1.91, 0.9, 12.68], [-4.39, 4.48, 12.68], [-0.01, 3.58, 14.23], [-2.49, 1.79, 14.23], [-1.91, 3.58, 14.23], [-4.39, 1.79, 14.23], [-0.01, 0.9, 15.78], [-2.49, 4.48, 15.78], [-1.91, 0.9, 15.78], [-4.39, 4.48, 15.78], [-0.01, 3.58, 17.33], [-2.49, 1.79, 17.33], [-1.91, 3.58, 17.33], [-4.39, 1.79, 17.33], [-0.01, 0.89, 18.9], [-2.49, 4.48, 18.88], [-1.9, 0.9, 18.88], [-4.39, 4.49, 18.86], [-9.93, 3.54, 20.49], [-2.5, 1.8, 20.42], [-1.87, 3.58, 20.42], [-4.39, 1.82, 20.39], [-9.94, 0.82, 22.02], [-2.52, 4.51, 21.91], [-1.87, 0.9, 21.96], [-4.38, 4.55, 21.85], [-0.23, 3.31, 23.62], [-2.55, 1.78, 23.48], [-2.07, 3.61, 23.48], [-4.34, 1.85, 23.44], [-5.07, 0.73, 6.68], [-7.56, 4.64, 6.67], [-6.84, 0.9, 6.51], [-9.32, 4.48, 6.51], [-4.97, 3.57, 7.99], [-7.46, 1.8, 7.99], [-6.87, 3.58, 8.02], [-9.35, 1.79, 8.03], [-4.98, 0.89, 9.6], [-7.47, 4.48, 9.6], [-6.88, 0.91, 9.58], [-9.37, 4.47, 9.58], [-4.98, 3.58, 11.14], [-7.47, 1.79, 11.14], [-6.88, 3.58, 11.13], [-9.36, 1.79, 11.13], [-4.98, 0.9, 12.68], [-7.47, 4.48, 12.68], [-6.88, 0.9, 12.68], [-9.36, 4.48, 12.68], [-4.98, 3.58, 14.23], [-7.47, 1.79, 14.23], [-6.88, 3.58, 14.23], [-9.36, 1.79, 14.23], [-4.98, 0.9, 15.78], [-7.47, 4.48, 15.78], [-6.88, 0.9, 15.78], [-9.36, 4.48, 15.78], [-4.98, 3.58, 17.33], [-7.47, 1.79, 17.33], [-6.88, 3.58, 17.33], [-9.36, 1.79, 17.33], [-4.98, 0.9, 18.88], [-7.47, 4.48, 18.9], [-6.88, 0.9, 18.89], [-9.36, 4.46, 18.92], [-5.0, 3.6, 20.39], [-7.46, 1.79, 20.44], [-6.9, 3.6, 20.47], [-9.35, 1.75, 20.47], [-4.96, 0.94, 21.99], [-7.42, 4.5, 22.06], [-6.87, 0.93, 21.99], [-9.36, 4.38, 22.19], [-4.8, 3.59, 23.37], [-7.42, 1.91, 23.48], [-6.69, 3.66, 23.58], [-9.3, 1.68, 23.56], [-2.65, 3.33, 49.53], [-6.17, 3.26, 49.5], [-9.37, 3.99, 49.22], [-4.4, 4.15, 48.99], [-7.52, 4.65, 48.78], [-1.31, 4.67, 48.77], [-3.18, 0.29, 48.45], [-5.68, 0.37, 48.92], [-0.73, 1.23, 48.41], [-8.06, 1.12, 48.11], [-6.25, 1.92, 48.01], [-2.52, 1.96, 47.94], [-9.36, 2.52, 47.68], [-4.41, 3.03, 47.45], [-1.18, 3.72, 47.16], [-7.6, 3.7, 47.17], [-2.61, 1.77, 45.84], [-6.14, 1.75, 45.84], [-9.37, 2.41, 45.59], [-4.39, 2.8, 45.41], [-7.47, 3.43, 45.17], [-1.29, 3.44, 45.16], [-3.1, 4.25, 44.78], [-5.67, 4.25, 44.81], [-0.69, 5.14, 44.51], [-8.06, 5.12, 44.46], [-6.25, 0.58, 44.15], [-2.51, 0.58, 44.16], [-9.36, 1.2, 43.92], [-4.38, 1.6, 43.78], [-1.17, 2.27, 43.52], [-7.59, 2.27, 43.52], [-2.61, 0.41, 42.12], [-6.14, 0.4, 42.12], [-9.35, 1.08, 41.86], [-4.38, 1.48, 41.72], [-7.48, 2.1, 41.49], [-1.28, 2.1, 41.48], [-3.09, 2.91, 41.13], [-5.67, 2.92, 41.17], [-0.69, 3.8, 40.79], [-8.06, 3.78, 40.75], [-6.25, 4.6, 40.44], [-2.51, 4.61, 40.44], [-9.36, 5.23, 40.21], [-4.38, 0.25, 40.07], [-1.17, 0.93, 39.81], [-7.59, 0.92, 39.81], [-2.61, 4.44, 38.41], [-6.14, 4.43, 38.4], [-9.35, 5.11, 38.15], [-4.38, 0.13, 38.01], [-7.48, 0.76, 37.77], [-1.28, 0.75, 37.77], [-3.09, 1.56, 37.42], [-5.67, 1.58, 37.46], [-0.69, 2.45, 37.08], [-8.06, 2.43, 37.04], [-6.25, 3.26, 36.73], [-2.51, 3.26, 36.73], [-9.36, 3.88, 36.49], [-4.38, 4.28, 36.35], [-1.17, 4.95, 36.09], [-7.59, 4.95, 36.1], [-2.61, 3.09, 34.69], [-6.14, 3.08, 34.69], [-9.35, 3.76, 34.43], [-4.38, 4.16, 34.29], [-7.48, 4.78, 34.06], [-1.28, 4.78, 34.06], [-3.09, 0.22, 33.71], [-5.67, 0.23, 33.74], [-0.69, 1.11, 33.37], [-8.06, 1.09, 33.32], [-6.25, 1.91, 33.01], [-2.51, 1.92, 33.02], [-9.36, 2.54, 32.78], [-4.38, 2.93, 32.64], [-1.17, 3.61, 32.38], [-7.59, 3.61, 32.38], [-2.61, 1.75, 30.98], [-6.14, 1.74, 30.98], [-9.35, 2.42, 30.72], [-4.38, 2.81, 30.58], [-7.48, 3.44, 30.35], [-1.28, 3.43, 30.34], [-3.09, 4.26, 29.99], [-5.67, 4.27, 30.05], [-0.68, 5.12, 29.61], [-8.07, 5.1, 29.56], [-6.28, 0.55, 29.26], [-2.47, 0.57, 29.25], [-9.36, 1.22, 29.07], [-4.37, 1.65, 28.94], [-1.15, 2.27, 28.66], [-7.6, 2.24, 28.7], [-2.67, 0.44, 27.22], [-6.01, 0.39, 27.27], [-9.39, 1.11, 26.96], [-4.38, 1.56, 27.03], [-7.43, 2.26, 26.68], [-1.35, 2.21, 26.59], [-3.05, 3.07, 26.55], [-5.66, 2.99, 26.46], [-0.57, 3.78, 25.55], [-8.14, 3.89, 26.0], [-6.31, 4.63, 25.47], [-2.55, 4.61, 25.38], [-9.36, 0.22, 25.3], [-4.4, 4.78, 24.83], [-1.47, 0.97, 24.95], [-7.4, 0.96, 25.08]], "largest_force_eV_per_A": 0.027}, "run_times": ["structure search with the learned potential PET-MAD and D3 (208 atoms): 443 s on 16 vCPUs (AMD EPYC).", "r²SCAN+rVV10 potentials and edges of a bulk crystal in our DFT code, 2 runs (4 to 16 atoms): 4 to 6 s each on 16 vCPUs (AMD EPYC).", "HSE06 band edges of a bulk crystal in our DFT code, 2 runs (4 to 16 atoms): 8 to 13 s each on 16 vCPUs (AMD EPYC, Intel Xeon).", "r²SCAN+rVV10 relaxation of a slab in our DFT code, 3 runs (96 to 208 atoms): 38 to 570 s each on 16 vCPUs (AMD EPYC, Intel Xeon).", "r²SCAN+rVV10 single point of a slab in our DFT code, 3 runs (96 to 208 atoms): 23 to 118 s each on 16 vCPUs (AMD EPYC)."]}